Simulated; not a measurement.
{"series": "Ordered monolayers: R–COOH → RCOO* + ½ H₂; bare Pt(111); 5.00 molecules per nm²", "what_changes": "the tail", "about": "These values are gathered from the members' own records, and the series may have further members that aren't given here. A pair of members is compared in the methods that have both. The methods disagree on it if two put it in opposite orders, each by more than any stated margin, and it's otherwise too close to tell if one is within that margin. Signs are counted likewise. A percentage is null where the mean size is within the margin. Agreement between methods doesn't show that they're right.", "quantities": [{"quantity": "the energy of the equation, per molecule, in eV", "methods_and_checks": ["Plane-wave PAW DFT in VASP 6.6.1, at 0 K with no vibrations. rev-vdW-DF2 relaxed the structures, and r²SCAN+rVV10, optB88-vdW and BEEF-vdW are single points on those. These calculations missed our marks against measured monolayers, as their changes of work function are off by 69 to 87%, mostly too negative, and their energies are unchecked. A second, harder search of 55 random layers found a packing over 0.1 eV lower for 3 of them, by up to 0.3 eV (16%). It moved their changes of work function, which depend strongly on the packing, by about 0.14 eV (12%) on average, and by up to 1.6 eV."], "members": [{"member": "R = ethyl", "rev-vdW-DF2": -0.45, "r²SCAN+rVV10": -0.61, "optB88-vdW": -0.58, "BEEF-vdW": -0.04}, {"member": "R = butyl", "note": "This layer is overcrowded: in rev-vdW-DF2 that of 4.28 per nm², at -0.64 eV a molecule, is lower even per area.", "rev-vdW-DF2": -0.52, "r²SCAN+rVV10": -0.66, "optB88-vdW": -0.71, "BEEF-vdW": -0.14}, {"member": "R = phenyl", "rev-vdW-DF2": -0.62, "r²SCAN+rVV10": -0.82, "optB88-vdW": -0.84, "BEEF-vdW": -0.14}, {"member": "R = benzyl", "note": "This layer is overcrowded: in rev-vdW-DF2 that of 3.75 per nm², at -0.85 eV a molecule, is lower even per area.", "rev-vdW-DF2": -0.53, "r²SCAN+rVV10": -0.75, "optB88-vdW": -0.77, "BEEF-vdW": 0.09}, {"member": "R = octyl", "rev-vdW-DF2": -0.83, "r²SCAN+rVV10": -1.0, "optB88-vdW": -1.17, "BEEF-vdW": -0.33}, {"member": "R = 11-aminoundecyl", "rev-vdW-DF2": -1.18, "r²SCAN+rVV10": -1.36, "optB88-vdW": -1.65, "BEEF-vdW": -0.58}, {"member": "R = 11-hydroxyundecyl", "rev-vdW-DF2": -1.16, "r²SCAN+rVV10": -1.34, "optB88-vdW": -1.62, "BEEF-vdW": -0.57}, {"member": "R = undec-10-enyl", "rev-vdW-DF2": -1.05, "r²SCAN+rVV10": -1.22, "optB88-vdW": -1.48, "BEEF-vdW": -0.52}, {"member": "R = undecyl", "rev-vdW-DF2": -1.08, "r²SCAN+rVV10": -1.25, "optB88-vdW": -1.52, "BEEF-vdW": -0.49}, {"member": "R = 12,12,12-trifluorododecyl", "rev-vdW-DF2": -1.16, "r²SCAN+rVV10": -1.37, "optB88-vdW": -1.67, "BEEF-vdW": -0.57}, {"member": "R = biphenyl-4-yl", "rev-vdW-DF2": -0.89, "r²SCAN+rVV10": -1.11, "optB88-vdW": -1.24, "BEEF-vdW": -0.22}, {"member": "R = dodecyl", "rev-vdW-DF2": -1.15, "r²SCAN+rVV10": -1.33, "optB88-vdW": -1.63, "BEEF-vdW": -0.52}, {"member": "R = octadecyl", "rev-vdW-DF2": -1.64, "r²SCAN+rVV10": -1.82, "optB88-vdW": -2.33, "BEEF-vdW": -0.85}], "agreement": {"margin": 0.1, "all methods": {"on_each_member's_sign": {"agree": 11, "disagree": 0, "too_close_to_tell": 2}, "on_each_pair's_order": {"agree": 54, "disagree": 2, "too_close_to_tell": 22}}, "r²SCAN+rVV10 against rev-vdW-DF2": {"on_each_member's_sign": {"agree": 13, "disagree": 0}, "on_each_pair's_order": {"agree": 60, "disagree": 0, "too_close_to_tell": 18}, "mean_difference": -0.183, "mean_absolute_difference_as_percent_of_the_mean_size": 19.4, "mean_absolute_difference_in_changes_between_members_as_percent_of_their_mean_size": 6.8}, "optB88-vdW against rev-vdW-DF2": {"on_each_member's_sign": {"agree": 13, "disagree": 0}, "on_each_pair's_order": {"agree": 60, "disagree": 0, "too_close_to_tell": 18}, "mean_difference": -0.381, "mean_absolute_difference_as_percent_of_the_mean_size": 40.4, "mean_absolute_difference_in_changes_between_members_as_percent_of_their_mean_size": 45.6}, "BEEF-vdW against rev-vdW-DF2": {"on_each_member's_sign": {"agree": 11, "disagree": 0, "too_close_to_tell": 2}, "on_each_pair's_order": {"agree": 54, "disagree": 0, "too_close_to_tell": 24}, "mean_difference": 0.568, "mean_absolute_difference_as_percent_of_the_mean_size": 60.2, "mean_absolute_difference_in_changes_between_members_as_percent_of_their_mean_size": 31.5}}}, {"quantity": "the change of work function, in eV", "methods_and_checks": ["Plane-wave PAW DFT in VASP 6.6.1, at 0 K with no vibrations. rev-vdW-DF2 relaxed the structures, and r²SCAN+rVV10, optB88-vdW and BEEF-vdW are single points on those. These calculations missed our marks against measured monolayers, as their changes of work function are off by 69 to 87%, mostly too negative, and their energies are unchecked. A second, harder search of 55 random layers found a packing over 0.1 eV lower for 3 of them, by up to 0.3 eV (16%). It moved their changes of work function, which depend strongly on the packing, by about 0.14 eV (12%) on average, and by up to 1.6 eV."], "members": [{"member": "R = ethyl", "rev-vdW-DF2": -2.17, "r²SCAN+rVV10": -2.17, "optB88-vdW": -2.14, "BEEF-vdW": -1.98}, {"member": "R = butyl", "note": "This layer is overcrowded: in rev-vdW-DF2 that of 4.28 per nm², at -0.64 eV a molecule, is lower even per area.", "rev-vdW-DF2": -2.24, "r²SCAN+rVV10": -2.24, "optB88-vdW": -2.16, "BEEF-vdW": -2.03}, {"member": "R = phenyl", "rev-vdW-DF2": -2.34, "r²SCAN+rVV10": -2.35, "optB88-vdW": -2.29, "BEEF-vdW": -2.18}, {"member": "R = benzyl", "note": "This layer is overcrowded: in rev-vdW-DF2 that of 3.75 per nm², at -0.85 eV a molecule, is lower even per area.", "rev-vdW-DF2": -1.96, "r²SCAN+rVV10": -1.94, "optB88-vdW": -1.9, "BEEF-vdW": -1.77}, {"member": "R = octyl", "rev-vdW-DF2": -2.22, "r²SCAN+rVV10": -2.21, "optB88-vdW": -2.14, "BEEF-vdW": -2.02}, {"member": "R = 11-aminoundecyl", "rev-vdW-DF2": -2.31, "r²SCAN+rVV10": -2.31, "optB88-vdW": -2.25, "BEEF-vdW": -2.1}, {"member": "R = 11-hydroxyundecyl", "rev-vdW-DF2": -2.93, "r²SCAN+rVV10": -2.94, "optB88-vdW": -2.86, "BEEF-vdW": -2.69}, {"member": "R = undec-10-enyl", "rev-vdW-DF2": -1.81, "r²SCAN+rVV10": -1.78, "optB88-vdW": -1.74, "BEEF-vdW": -1.59}, {"member": "R = undecyl", "rev-vdW-DF2": -2.15, "r²SCAN+rVV10": -2.15, "optB88-vdW": -2.09, "BEEF-vdW": -1.93}, {"member": "R = 12,12,12-trifluorododecyl", "rev-vdW-DF2": -0.34, "r²SCAN+rVV10": -0.33, "optB88-vdW": -0.27, "BEEF-vdW": -0.12}, {"member": "R = biphenyl-4-yl", "rev-vdW-DF2": -2.41, "r²SCAN+rVV10": -2.43, "optB88-vdW": -2.38, "BEEF-vdW": -2.26}, {"member": "R = dodecyl", "rev-vdW-DF2": -2.2, "r²SCAN+rVV10": -2.19, "optB88-vdW": -2.14, "BEEF-vdW": -1.99}, {"member": "R = octadecyl", "rev-vdW-DF2": -2.19, "r²SCAN+rVV10": -2.18, "optB88-vdW": -2.11, "BEEF-vdW": -2.0}], "agreement": {"margin": 0.3, "all methods": {"on_each_member's_sign": {"agree": 12, "disagree": 0, "too_close_to_tell": 1}, "on_each_pair's_order": {"agree": 35, "disagree": 0, "too_close_to_tell": 43}}, "r²SCAN+rVV10 against rev-vdW-DF2": {"on_each_member's_sign": {"agree": 13, "disagree": 0}, "on_each_pair's_order": {"agree": 35, "disagree": 0, "too_close_to_tell": 43}, "mean_difference": 0.00385, "mean_absolute_difference_as_percent_of_the_mean_size": 0.5, "mean_absolute_difference_in_changes_between_members_as_percent_of_their_mean_size": 2.8}, "optB88-vdW against rev-vdW-DF2": {"on_each_member's_sign": {"agree": 12, "disagree": 0, "too_close_to_tell": 1}, "on_each_pair's_order": {"agree": 35, "disagree": 0, "too_close_to_tell": 43}, "mean_difference": 0.0615, "mean_absolute_difference_as_percent_of_the_mean_size": 2.9, "mean_absolute_difference_in_changes_between_members_as_percent_of_their_mean_size": 3.5}, "BEEF-vdW against rev-vdW-DF2": {"on_each_member's_sign": {"agree": 12, "disagree": 0, "too_close_to_tell": 1}, "on_each_pair's_order": {"agree": 35, "disagree": 0, "too_close_to_tell": 43}, "mean_difference": 0.201, "mean_absolute_difference_as_percent_of_the_mean_size": 9.6, "mean_absolute_difference_in_changes_between_members_as_percent_of_their_mean_size": 5.3}}}]}